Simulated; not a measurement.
{"property": "nucleation of a metal on a surface: a small cluster, flat against heaped", "metal": "Re", "atoms": 4, "substrate": "bare α-Al₂O₃(0001)", "series": ["Re clusters on bare α-Al₂O₃(0001), by the number of atoms", "Clusters of 4 atoms on bare α-Al₂O₃(0001), by the metal", "Clusters of 4 Re atoms, by the substrate"], "slab": "The slab was cut from the bulk crystal, with 4 Al–O₃–Al layers, of which the lowest is held. Its back is bare and relaxed. Its cell has 140 atoms.", "method": "Plane-wave PAW DFT, with a dipole correction, a 2×2 k-mesh and 0.03 eV of Gaussian smearing, from which the energies are extrapolated to none. r²SCAN+rVV10 (cutoff 570 eV) chose the structures. PBEsol (510 eV) and rev-vdW-DF2 (510 eV) relaxed those again wherever they give a value, with no wider search. All are on r²SCAN+rVV10's lattice. HSE06+D3(BJ) (510 eV) gives single points on r²SCAN+rVV10's structures. In the DFT code each final energy had a search for lower electronic states with collinear spins, which doesn't try every magnetic order. There is no spin–orbit, zero-point or thermal term, and no vibrations were calculated. The free atom is in each method's lowest state, which needn't be the real atom's.", "search": "The learned potentials PET-MAD-S v1.6.0 and PET-OMat-S v1.0.0 (with D3) and a third one relaxed 450 random, grown and altered starts, and any that split or came within 4.3 Å of its periodic image was dropped. r²SCAN+rVV10 at 450 eV on a 1×1 k-mesh shifted off Γ began to relax 18 of their low structures, and went on with 6, of which 3 had the full settings. A potential also chose some of the relaxations' steps, but every structure here ends on DFT's own forces (at most 0.06 eV/Å, or 0.08 in the other relaxed methods).", "definitions": "A cluster is heaped if an atom sits on top of others, or stands over 1.2 Å above one and clearly further from the slab, so an upright one counts. Any other is called flat, and can be tilted, puckered or even three-dimensional. Either may be a saddle. One under which a bond of the slab has parted counts apart, as reacted. Reactions, alloying and defects weren't searched for. But for their difference, the energies are of the lower of flat and heaped, and a positive binding is a gain.", "known_errors": "This method missed our own marks against measurements. In r²SCAN+rVV10, dimers' binding on metals had a median error of 47% (0.09 eV; always guessing the measured median gives 34%), too strong in 6 of 14, with the right sign in 10 of 11 changes over 0.1 eV. Lone atoms' binding, nearly all on metals, had a median error of 26% (0.53 eV; always guessing the measured median gives 15%), too strong in 21 of 26, with the right sign in 48 of 62 changes over 0.1 eV. Whether the flat cluster of six is the lower gave the observed wetting in 50 of 59 pairs, and wrongly said 'wets' in 9 and 'does not wet' in 0, while guessing that metals alone are wetted gets 50. No nitride, silica or passivated face was among these. A search of twice the effort from another seed, on 25 random pairs of this sort, ended over 0.1 eV lower for 8 of 129 structures and as much higher for 1 (by at most 1.2 eV, or 11% of that one's binding against free atoms). It found 6 forms that the first hadn't, and missed 3. With a denser mesh (and a metal one layer thicker) or a wider sheet, the binding per atom of 12 clusters of four against free atoms moved by at most 0.09 eV (2%). Heaped less flat moved by at most 0.11 eV (10% of its mean size), but for one case whose new search missed the lowest heap, by 2.0 eV.", "doubts": ["Some of these results are doubtful; see the notes after them."], "note": "Its flat form's atoms differ in height by 1.5 Å, so that form isn't a level layer.", "energies_eV": {"heaped less flat, for the whole cluster (positive if flat is lower)": {"r²SCAN+rVV10": 0.38, "PBEsol": -0.16, "rev-vdW-DF2": -0.28, "HSE06+D3(BJ)": 0.36}, "binding per atom, against lone adatoms": {"r²SCAN+rVV10": 2.85, "PBEsol": 3.78, "rev-vdW-DF2": 3.52, "HSE06+D3(BJ)": 2.49}, "binding of the last atom, against a lone adatom": {"r²SCAN+rVV10": 4.11, "PBEsol": 5.17, "rev-vdW-DF2": 4.97}, "energy per atom over the bulk metal": {"r²SCAN+rVV10": 3.41, "PBEsol": 3.52, "rev-vdW-DF2": 3.26}, "binding per atom, against free atoms": {"r²SCAN+rVV10": 4.55, "PBEsol": 5.27, "rev-vdW-DF2": 4.82, "HSE06+D3(BJ)": 4.06}, "binding against two clusters, of 2 and 2 atoms": {"r²SCAN+rVV10": 3.65, "PBEsol": 4.26, "rev-vdW-DF2": 3.98, "HSE06+D3(BJ)": 3.36}}, "agreement_on_the_sign": {"heaped less flat, for the whole cluster (positive if flat is lower)": "the methods disagree", "binding per atom, against lone adatoms": "all 4 methods agree"}, "structures_in_r²SCAN+rVV10": {"surface_cell_ang": [[12.58, 0.0], [-6.29, 10.89]], "flat": {"shape": "three-dimensional", "raised_atoms": 0, "distances_between_neighbours_ang": [2.23, 2.24, 2.44, 2.48, 2.63, 3.0], "each_atom's_nearest_in_the_slab_ang": ["Al 2.55", "O 2.14, O 2.22, O 2.27", "Al 2.57", "O 2.27, O 2.61"], "heights_over_the_clean_slab's_highest_atom_but_H_ang": [2.94, 1.44, 2.83, 1.88], "largest_move_of_a_slab_atom_but_H_ang": 0.52, "bader_charge_e": 0.01, "atoms'_Hirshfeld_moments_muB": [0.6, -1.1, 0.6, -1.5], "moment_of_the_cell_muB": -2.0, "highest_filled_and_lowest_empty_level_on_the_mesh_from_the_vacuum_eV": [-3.9, -3.15], "binding_within_the_cluster_lifted_off_and_frozen_eV": 11.27, "binding_of_that_frozen_cluster_to_the_slab_eV": 6.91, "distance_to_its_periodic_image_ang": 9.9, "atoms_from_its_middle_ang": ["Re -0.12 1.48 0.66", "Re 1.20 0.02 -0.83", "Re 0.31 -1.49 0.56", "Re -1.39 -0.02 -0.39"], "nearest_slab_atoms_ang": ["O 0.39 -0.87 -2.60", "O 2.80 -0.37 -2.33", "O -1.55 1.08 -2.37", "O 1.16 1.57 -2.49", "Al -0.33 2.27 -1.76", "Al 0.54 -2.52 -1.79", "O -2.29 -1.43 -2.39", "Al 1.44 0.13 -3.79", "Al -3.86 -0.87 -1.89", "Al -1.20 -0.39 -3.40"]}, "heaped": {"shape": "three-dimensional", "raised_atoms": 1, "distances_between_neighbours_ang": [2.24, 2.27, 2.28, 2.31, 2.68], "each_atom's_nearest_in_the_slab_ang": ["O 2.08, O 2.12, O 2.26", "Al 2.64", "Al 2.64", "O 3.47"], "heights_over_the_clean_slab's_highest_atom_but_H_ang": [1.37, 2.81, 2.86, 3.12], "largest_move_of_a_slab_atom_but_H_ang": 0.48, "bader_charge_e": -0.05, "atoms'_Hirshfeld_moments_muB": [0.0, -0.1, 0.0, 0.1], "moment_of_the_cell_muB": 0.0, "highest_filled_and_lowest_empty_level_on_the_mesh_from_the_vacuum_eV": [-4.4, -3.29], "binding_within_the_cluster_lifted_off_and_frozen_eV": 11.7, "binding_of_that_frozen_cluster_to_the_slab_eV": 6.11, "distance_to_its_periodic_image_ang": 9.5, "atoms_from_its_middle_ang": ["Re 0.77 0.09 -1.17", "Re -0.06 1.70 0.27", "Re 0.52 -1.61 0.32", "Re -1.24 -0.18 0.58"], "nearest_slab_atoms_ang": ["O 2.05 -0.27 -2.77", "O -0.38 -0.76 -2.74", "O 0.41 1.63 -2.78", "Al -0.21 -2.45 -2.06", "Al -1.13 2.28 -2.08", "Al 3.35 0.76 -2.15", "Al 0.67 0.22 -4.11"]}}, "states_in_HSE06+D3(BJ)": {"flat": {"moment_of_the_cell_muB": -2.0, "highest_filled_and_lowest_empty_level_on_the_mesh_from_the_vacuum_eV": [-4.07, -2.81]}, "heaped": {"moment_of_the_cell_muB": 0.0, "highest_filled_and_lowest_empty_level_on_the_mesh_from_the_vacuum_eV": [-4.67, -2.92]}, "clean slab": {"band_edges_from_the_vacuum_on_a_3x3_mesh_through_Gamma_eV": [-7.36, -1.19]}, "D3's_part_of_heaped_less_flat_which_can_jump_with_coordination_eV": 0.03}, "lone_adatom": {"binding_against_the_free_atom_eV": {"r²SCAN+rVV10": 1.7, "PBEsol": 1.48, "rev-vdW-DF2": 1.31, "HSE06+D3(BJ)": 1.57}, "in_r²SCAN+rVV10": {"each_atom's_nearest_in_the_slab_ang": ["O 2.30, O 2.44, Al 2.59"], "heights_over_the_clean_slab's_highest_atom_but_H_ang": [1.81], "largest_move_of_a_slab_atom_but_H_ang": 0.43, "bader_charge_e": 0.05, "atoms'_Hirshfeld_moments_muB": [4.7], "moment_of_the_cell_muB": 5.0, "highest_filled_and_lowest_empty_level_on_the_mesh_from_the_vacuum_eV": [-4.76, -2.56]}}, "free_atom's_unpaired_electrons": {"r²SCAN+rVV10": 5.0, "PBEsol": 5.0, "rev-vdW-DF2": 5.0, "HSE06+D3(BJ)": 5.0}, "bulk_metal_cohesive_energy_eV": {"r²SCAN+rVV10": 7.96, "PBEsol": 8.79, "rev-vdW-DF2": 8.08}, "clean_slab_in_r²SCAN+rVV10": {"band_edges_from_the_vacuum_on_a_3x3_mesh_through_Gamma_eV": [-6.64, -1.28]}, "other_runs": "Those of the lone adatom, the clean slab and the other references are in this pair's record of two atoms, and each smaller cluster's in its own.", "notes_on_the_results": {"doubts": ["The program questioned the state or energy of the flat cluster in HSE06+D3(BJ) (dispersion_reference_change)."]}, "run_times": ["relaxations with a learned potential, and not DFT, 5 runs (144 atoms): 2 to 14 s each on one shared H100.", "search for a cluster's structures on the learned potential PET-MAD-S v1.6.0 (144 atoms): 743 s on 8 vCPUs (Intel Xeon).", "search for a cluster's structures on the learned potential PET-OMat-S v1.0.0 (144 atoms): 1,143 s on 8 vCPUs (AMD EPYC).", "r²SCAN+rVV10 points of a first look at a cluster, in the DFT code, 11 runs (144 atoms): 260 to 776 s each on 8 vCPUs (AMD EPYC, AMD EPYC 9755, Intel Xeon).", "r²SCAN+rVV10 points of a first look at a cluster (first steps chosen on PET-MAD-S v1.6.0, corrected to them), in the DFT code, 4 runs (144 atoms): 518 to 1,040 s each on 8 vCPUs (AMD EPYC, AMD EPYC 9755, Intel Xeon).", "r²SCAN+rVV10 points of a first look at a cluster (first steps chosen on PET-OMat-S v1.0.0, corrected to them), in the DFT code, 3 runs (144 atoms): 715 to 846 s each on 8 vCPUs (AMD EPYC 9755).", "r²SCAN+rVV10 points that relax a cluster, in the DFT code, 3 runs (144 atoms): 304 to 502 s each on 8 vCPUs (AMD EPYC, AMD EPYC 9755, Intel Xeon).", "r²SCAN+rVV10 points that relax a cluster (first steps chosen on PET-MAD-S v1.6.0, corrected to them), in the DFT code (144 atoms): 459 s on 8 vCPUs (AMD EPYC).", "r²SCAN+rVV10 points that relax a cluster (first steps chosen on PET-OMat-S v1.0.0, corrected to them), in the DFT code, 2 runs (144 atoms): 401 to 577 s each on 8 vCPUs (AMD EPYC, Intel Xeon).", "r²SCAN+rVV10 points that relax a cluster, with the search for lower states, in the DFT code, 3 runs (144 atoms): 653 to 8,691 s each on 16 vCPUs (AMD EPYC, Intel Xeon).", "PBEsol points that relax a cluster, with the search for lower states, in the DFT code, 2 runs (144 atoms): 424 to 573 s each on 16 vCPUs (AMD EPYC, Intel Xeon 6975P-C).", "rev-vdW-DF2 points that relax a cluster, with the search for lower states, in the DFT code, 2 runs (144 atoms): 447 to 917 s each on 16 vCPUs (AMD EPYC, AMD EPYC 9755).", "HSE06+D3(BJ) single point of a cluster on its slab, with the search for lower states, in the DFT code, 2 runs (144 atoms): 5,183 to 6,961 s each on 32 vCPUs (AMD EPYC, Intel Xeon).", "r²SCAN+rVV10 single points of a cluster lifted off its slab, with the search for lower states, in the DFT code, 2 runs (4 atoms): 268 to 731 s each on 8 vCPUs (AMD EPYC, AMD EPYC 9755)."]}